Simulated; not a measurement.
{"property": "local vibrational modes of a defect", "host": "4H-SiC", "formula": "SiC", "defect": "As on a site of Si paired with an interstitial H", "symbol": "As_Si–H_i", "charge": "0", "space_group_of_the_host": "P6_3mc", "series": ["Local modes of an interstitial H paired with another defect, in 4H-SiC", "Local modes of As_Si–H_i in 4H-SiC, by charge", "Local modes of As_Si–H_i(0) across hosts"], "method": "Every value is calculated by DFT, and not measured, in the plane-wave PAW program VASP 6.6.1, and is in the meta-GGA r²SCAN unless it's under another method's name. The cell has 96 sites, on the lattice of r²SCAN in our DFT code, with one mean-value k-point, a cutoff of 500 eV and the PAW files As_GW, C_GW_new, H_GW and Si. Each run began with a rough one in PBEsol. The form and spin that it starts from were the lowest at this charge in HSE06, in a search of many sites, shapes and spins in our DFT code, on an earlier build, in which this charge is stable for some Fermi levels. That leaves out states whose carrier spreads into the host's bands. Such a search misses a lower form in about 4% of cases. r²SCAN relaxed that start, and moved the light atom (H#1) by ±0.02 Å along three axes. The other force constants began as the perfect supercell's in r²SCAN, with guessed springs for new bonds. Those that a local mode needs were then calculated, by further moves along it, until at least 95% of it lay along calculated moves. That analysis is by our own code. To compare methods, the screened hybrid HSE06 and the GGAs PBEsol and RPBE were each set to relax the defect in that cell, and to move it there along the highest of those modes, up to three (only the highest of a degenerate set), allowing for a small change in their shape. All keep that one lattice. Each method's own would change its values. There is no dispersion term, spin–orbit coupling, temperature or zero-point expansion of the lattice.", "lab_check": "For modes of H, r²SCAN passed a check against 43 measured lines, mostly stretches, in Si, Ge, III–V and II–VI compounds and oxides. Taking the anharmonic fundamental where one is given, it was 3.3% off on average and 12% at worst, and its changes between defects in one host were 15% off, with the right sign in all 61 that were over 3%. Ten of those stretches have only a harmonic value, which was 5% too high on average. With the same anharmonic shifts, HSE06 was about 4% off (mostly too high), PBEsol 6% (mostly too low) and RPBE 3%. Over both H and heavier atoms, 45 isotope shifts were 4.6% off. Most of the measured lines were read in abstracts, reviews and tables, and no mode in a gap of the host's bands was among them.", "known_error": "In 95 defects in oxides, nitrides and other crystals with wide gaps, a cell of about twice this size changed local modes by 0.5% on average and 2.6% at most, but for one that relaxed otherwise. A 2×2×2 k-mesh changed those of about 120 defects by 0.2% on average and 3% at most. Harder PAW files at 950 eV changed 115 defects' modes by 0.5% on average and 7% at most. Moving every atom changed three defects' by at most 0.2%. A mode near a band's edge can count as local in one cell and not in another, and one can be missed if it's weakly localised, above all in a gap, or if it lies mostly on a displaced neighbour. Under 1,000 cm⁻¹ HSE06's values, which come from its forces, are now and then rough. ", "definitions": "A local mode here lies outside the perfect crystal's phonon bands (over 1% above their top, or in a gap and 2.5% clear of them), and has at least 30% of its kinetic energy on the light atoms and their neighbours. The defect's other atoms may have modes of their own, which are given apart, and only where they were calculated and lie over 2% above the bands. The point group is that of the atoms within about 3 Å of the defect, to 0.05 Å. Modes that it makes degenerate are given as one, at their mean, since the cell's shape and its k-points can split them, and can lower the point group too. Wavenumbers are harmonic unless they're called anharmonic, and are for each element's commonest isotope. Whether a mode shows in infrared absorption or Raman scattering isn't calculated. A light atom's force constants and own wavenumbers are with every other atom held, along its three principal axes, and aren't lines of a spectrum. Its quartiles are those of the wavenumbers among which its kinetic energy along that axis is shared once all atoms move. Inside the host's bands these are rough, since they rest mostly on the perfect crystal's force constants, and are no sharp lines. A small v is a vacancy.", "structure_in_r²SCAN": {"shape": "One As lies on a 4-fold site of Si, with 1 H at 1.90 Å and 4 C at 1.93 to 1.96 Å. One H lies between the sites, with 3 Si at 1.79 to 1.81 Å and 1 As at 1.90 Å. Those two atoms are 1.90 Å apart.", "point_group": "Cs", "atoms_Å": {"H#1": "0.000 0.000 0.000", "Si#2": "0.001 -0.017 1.785", "Si#3": "-1.479 0.837 -0.627", "Si#4": "1.482 0.837 -0.628", "As#5": "0.001 -1.785 -0.647", "C#6": "1.586 0.873 1.263", "C#7": "-1.585 0.874 1.264", "C#8": "0.001 1.782 -1.323"}, "largest_force_left_eV/Å": 0.01}, "electrons_in_r²SCAN": {"net_spin_μB": 0, "least_gap_within_one_spin_at_the_k_point_eV": 2.73, "energies_of_other_net_spins_above_it_unrelaxed_eV": {"2 μB": 2.8}}, "top_of_the_host's_phonon_bands_in_r²SCAN": "956 cm⁻¹, from the force constants of a perfect cell of 160 sites. Those lack the long-range field of the longest longitudinal optical waves, which may lie higher, or in a gap. Without that field a gap among the optical bands can also close, and a mode in it then isn't listed.", "local_modes": [{"r²SCAN_wavenumber_cm⁻¹": 1495, "degeneracy": 1, "lies": "56% above the host's phonon bands", "shares_of_its_kinetic_energy": {"H#1": 0.95}, "moves_for_a_longest_of_1": {"H#1": "0.00 0.79 0.61"}, "changes_of_bonds_with_those_moves": {"H#1–Si#2": -0.61, "H#1–Si#3": -0.16, "H#1–Si#4": -0.15, "H#1–As#5": 0.95, "H#1–C#7": -0.7, "H#1–C#6": -0.69, "H#1–C#8": -0.28}, "direction_of_H#1's_move": "52° from the c axis", "isotopes_in_r²SCAN": [{"change": "D in place of H at H#1", "wavenumber_cm⁻¹": 1094, "shift_cm⁻¹": -400.4, "ratio_of_H's_to_D's": 1.366}], "by_method_cm⁻¹": {"r²SCAN": 1495, "HSE06": 1506, "PBEsol": 1455, "RPBE": 1465}, "methods'_range_as_%_of_their_mean": 3.4}, {"r²SCAN_wavenumber_cm⁻¹": 1462, "degeneracy": 1, "lies": "53% above the host's phonon bands", "shares_of_its_kinetic_energy": {"H#1": 0.94, "C#8": 0.03}, "moves_for_a_longest_of_1": {"H#1": "-0.01 -0.62 0.79"}, "changes_of_bonds_with_those_moves": {"H#1–Si#2": -0.79, "H#1–Si#3": 0.55, "H#1–Si#4": 0.56, "H#1–As#5": -0.31, "H#1–C#7": -0.22, "H#1–C#6": -0.21, "H#1–C#8": 1.01}, "direction_of_H#1's_move": "38° from the c axis", "isotopes_in_r²SCAN": [{"change": "D in place of H at H#1", "wavenumber_cm⁻¹": 1076, "shift_cm⁻¹": -386.0, "ratio_of_H's_to_D's": 1.359}], "by_method_cm⁻¹": {"r²SCAN": 1462, "HSE06": 1476, "PBEsol": 1425, "RPBE": 1432}, "methods'_range_as_%_of_their_mean": 3.5}, {"r²SCAN_wavenumber_cm⁻¹": 1438, "degeneracy": 1, "lies": "50% above the host's phonon bands", "shares_of_its_kinetic_energy": {"H#1": 0.93}, "moves_for_a_longest_of_1": {"H#1": "1.00 0.00 0.01"}, "changes_of_bonds_with_those_moves": {"H#1–Si#3": 0.82, "H#1–Si#4": -0.81, "H#1–C#7": 0.75, "H#1–C#6": -0.76}, "direction_of_H#1's_move": "89° from the c axis", "isotopes_in_r²SCAN": [{"change": "D in place of H at H#1", "wavenumber_cm⁻¹": 1064, "shift_cm⁻¹": -374.3, "ratio_of_H's_to_D's": 1.352}], "by_method_cm⁻¹": {"r²SCAN": 1438, "HSE06": 1448, "PBEsol": 1398, "RPBE": 1414}, "methods'_range_as_%_of_their_mean": 3.5}], "light_atoms_in_r²SCAN": [{"atom": "H#1", "neighbours_Å": {"Si#2": 1.785, "Si#3": 1.812, "Si#4": 1.815, "As#5": 1.899, "C#7": 2.208, "C#6": 2.208, "C#8": 2.22}, "principal_axes": [{"axis": "0.00 0.80 0.59", "force_constant_eV/Å²": 7.95, "own_wavenumber_cm⁻¹": 1465, "quartiles_cm⁻¹": [1490, 1490, 1490]}, {"axis": "0.01 0.59 -0.80", "force_constant_eV/Å²": 7.57, "own_wavenumber_cm⁻¹": 1429, "quartiles_cm⁻¹": [1460, 1460, 1460]}, {"axis": "1.00 0.00 0.01", "force_constant_eV/Å²": 7.29, "own_wavenumber_cm⁻¹": 1402, "quartiles_cm⁻¹": [1440, 1440, 1440]}], "harmonic_zero_point_energy_saved_by_D_meV": 77}], "bonds_by_method_Å": {"mean from H#1 to Si#2, Si#3 and Si#4": {"r²SCAN": 1.804, "HSE06": 1.805, "PBEsol": 1.812, "RPBE": 1.809}}, "host_crystal": {"primitive_cell_Å": ["3.0779 0.0000 0.0000", "-1.5390 2.6655 0.0000", "0.0000 0.0000 10.0772"], "supercell_matrices": {"96 sites": [[4, 2, 0], [-2, 2, 0], [1, 2, 1]]}}, "run_times": ["r²SCAN relaxation, force constants and local modes, in VASP, in the small cell (97 atoms): 797 s on 16 vCPUs (Intel Xeon).", "HSE06 relaxation and displacements, in VASP, in the small cell (97 atoms): 952 s on 32 vCPUs (AMD EPYC).", "PBEsol relaxation and displacements, in VASP, in the small cell (97 atoms): 202 s on 16 vCPUs (AMD EPYC).", "RPBE relaxation and displacements, in VASP, in the small cell (97 atoms): 216 s on 16 vCPUs (AMD EPYC).", "r²SCAN single point at another spin, in VASP, in the small cell (97 atoms): 159 s on 16 vCPUs (AMD EPYC)."]}